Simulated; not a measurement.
{"series": "Solutes and the host's own atoms diffusing along the coincidence interface of Cu(111) with two sheets of graphene", "what_changes": "the moving element", "about": "These values are gathered from the members' own records, and the series may have further members that aren't given here. A pair of members is compared in the methods that have both. The methods disagree on it if two put it in opposite orders, each by more than any stated margin, and it's otherwise too close to tell if one is within that margin. Signs are counted likewise. A percentage is null where the mean size is within the margin. Agreement between methods doesn't show that they're right.", "quantities": [{"quantity": "activation energy in the easiest direction, in eV", "methods_and_checks": ["r²SCAN+rVV10 forms and saddles in the DFT code, from a learned potential's search, with the other methods as single points on those structures, scaled to their own lattices. They're at 0 K, with one defect in a small periodic cell. Each activation energy counts from the lowest state in its own cell, so an interface that binds the mover can have a higher one than the crystal and still carry more. H, B, C, N and O were made to travel only as interstitials. Guests weren't tried inside the liner or cap. This sort missed its lab check, of activation energies along wires' interfaces. Differences between liners or caps were off by 0.39 eV, or 128% of their measured size. Real liners and caps are often amorphous, and ours are crystals."], "members": [{"member": "H", "r²SCAN+rVV10": 0.19, "rev-vdW-DF2": 0.17, "RPBE+D4": 0.18}, {"member": "C", "note": "For C as an interstitial, at the interface: in RPBE+D4, the program warns that its dispersion energy at its highest point along [-101] may not compare with other structures'.", "r²SCAN+rVV10": 0.36, "rev-vdW-DF2": 0.41, "RPBE+D4": 0.33}, {"member": "N", "r²SCAN+rVV10": 0.18, "rev-vdW-DF2": 0.19, "RPBE+D4": 0.23}, {"member": "O", "r²SCAN+rVV10": 0.39, "rev-vdW-DF2": 0.39, "RPBE+D4": 0.37}, {"member": "F", "r²SCAN+rVV10": 0.23, "rev-vdW-DF2": 0.21, "RPBE+D4": 0.18}, {"member": "Mg", "note": "For Mg on a site, at the interface: in RPBE+D4, the program warns that its dispersion energy at its lowest form may not compare with other structures'. For Mg as an interstitial, or on a site beside an interstitial Cu atom, at the interface: in RPBE+D4, the point that the search took for its top along [-101] lies under its lowest form or another point of that route, so no barrier is given, nor any value that this route might decide. For Mg as an interstitial, or on a site beside an interstitial Cu atom, at the interface: in RPBE+D4, the program warns that its dispersion energy at its highest point along [-101] may not compare with other structures'.", "r²SCAN+rVV10": 0.98, "rev-vdW-DF2": 0.96}, {"member": "Al", "note": "For Al in place of Cu, with one Cu vacancy, at the interface: in RPBE+D4, the point that the search took for its top along [-101] lies under its lowest form or another point of that route, so no barrier is given, nor any value that this route might decide.", "r²SCAN+rVV10": 1.7, "rev-vdW-DF2": 1.44}, {"member": "Si", "r²SCAN+rVV10": 1.76, "rev-vdW-DF2": 1.47, "RPBE+D4": 2.0}, {"member": "P", "r²SCAN+rVV10": 1.49, "rev-vdW-DF2": 1.26, "RPBE+D4": 1.75}, {"member": "S", "r²SCAN+rVV10": 0.99, "rev-vdW-DF2": 0.78, "RPBE+D4": 1.24}, {"member": "Cl", "r²SCAN+rVV10": 0.64, "rev-vdW-DF2": 0.57, "RPBE+D4": 0.74}, {"member": "Ti", "note": "For Ti on a site, at the interface: in RPBE+D4, the program warns that its dispersion energy at its lowest form may not compare with other structures'. For Ti as an interstitial, or on a site beside an interstitial Cu atom, at the interface: in RPBE+D4, the program warns that its dispersion energy at its highest point along [-101] may not compare with other structures'. In rev-vdW-DF2, no value that counts from the lowest state at the interface is given. Another form or spin state lies over 0.05 eV below r²SCAN+rVV10's lowest there, in that method.", "r²SCAN+rVV10": 1.3, "RPBE+D4": 1.54}, {"member": "Mn", "note": "For Mn as an interstitial, or on a site beside an interstitial Cu atom, at the interface: in RPBE+D4, the program warns that its dispersion energy at its lowest form may not compare with other structures'. For Mn as an interstitial, or on a site beside an interstitial Cu atom, at the interface: in RPBE+D4, the point that the search took for its top along [-101] lies under its lowest form or another point of that route, so no barrier is given, nor any value that this route might decide. For Mn as an interstitial, or on a site beside an interstitial Cu atom, at the interface: in RPBE+D4, the program warns that its dispersion energy at its highest point along [-101] may not compare with other structures'.", "r²SCAN+rVV10": 1.23, "rev-vdW-DF2": 1.18}, {"member": "Co", "note": "For Co as an interstitial, or on a site beside an interstitial Cu atom, at the interface: in RPBE+D4, the program warns that its dispersion energy at its highest point along [-101] may not compare with other structures'.", "r²SCAN+rVV10": 1.17, "rev-vdW-DF2": 1.17, "RPBE+D4": 1.43}, {"member": "Ni", "note": "For Ni as an interstitial, or on a site beside an interstitial Cu atom, at the interface: in RPBE+D4, the point that the search took for its top along [-101] lies under its lowest form or another point of that route, so no barrier is given, nor any value that this route might decide. For Ni as an interstitial, or on a site beside an interstitial Cu atom, at the interface: in RPBE+D4, the program warns that its dispersion energy at its highest point along [-101] may not compare with other structures'.", "r²SCAN+rVV10": 1.15, "rev-vdW-DF2": 1.05}, {"member": "Cu's own atoms", "note": "For the Cu interstitial, at the interface: in RPBE+D4, the program warns that its dispersion energy at its lowest form may not compare with other structures'. For the Cu interstitial, at the interface: in RPBE+D4, the program warns that its dispersion energy at its highest point along [-101] may not compare with other structures'.", "r²SCAN+rVV10": 1.03, "rev-vdW-DF2": 0.93, "RPBE+D4": 1.41}, {"member": "Zn", "note": "For Zn as an interstitial, or on a site beside an interstitial Cu atom, at the interface: in RPBE+D4, the program warns that its dispersion energy at its lowest form may not compare with other structures'. For Zn as an interstitial, or on a site beside an interstitial Cu atom, at the interface: in RPBE+D4, the point that the search took for its top along [-101] lies under its lowest form or another point of that route, so no barrier is given, nor any value that this route might decide. For Zn as an interstitial, or on a site beside an interstitial Cu atom, at the interface: in RPBE+D4, the program warns that its dispersion energy at its highest point along [-101] may not compare with other structures'.", "r²SCAN+rVV10": 1.37, "rev-vdW-DF2": 1.24}, {"member": "Zr", "note": "For Zr on a site, at the interface: in RPBE+D4, the program warns that its dispersion energy at its lowest form may not compare with other structures'. For Zr in place of Cu, with one Cu vacancy, at the interface: in RPBE+D4, the program warns that its dispersion energy at its lowest form may not compare with other structures'. For Zr in place of Cu, with one Cu vacancy, at the interface: in RPBE+D4, the point that the search took for its top along [-101] lies under its lowest form or another point of that route, so no barrier is given, nor any value that this route might decide. For Zr in place of Cu, with one Cu vacancy, at the interface: in RPBE+D4, the program warns that its dispersion energy at its highest point along [-101] may not compare with other structures'. For Zr as an interstitial, or on a site beside an interstitial Cu atom, at the interface: in RPBE+D4, the program warns that its dispersion energy at its lowest form may not compare with other structures'.", "r²SCAN+rVV10": 1.8, "rev-vdW-DF2": 1.69}, {"member": "Ru", "note": "For Ru as an interstitial, or on a site beside an interstitial Cu atom, at the interface: in RPBE+D4, the program warns that its dispersion energy at its lowest form may not compare with other structures'.", "r²SCAN+rVV10": 1.98, "rev-vdW-DF2": 1.87, "RPBE+D4": 2.29}, {"member": "Pd", "note": "For Pd as an interstitial, or on a site beside an interstitial Cu atom, at the interface: in RPBE+D4, the program warns that its dispersion energy at its lowest form may not compare with other structures'. For Pd as an interstitial, or on a site beside an interstitial Cu atom, at the interface: in RPBE+D4, the program warns that its dispersion energy at its highest point along [-101] may not compare with other structures'.", "r²SCAN+rVV10": 1.78, "rev-vdW-DF2": 1.59}, {"member": "Ag", "note": "For Ag as an interstitial, or on a site beside an interstitial Cu atom, at the interface: in RPBE+D4, the program warns that its dispersion energy at its lowest form may not compare with other structures'.", "r²SCAN+rVV10": 1.54, "rev-vdW-DF2": 1.36, "RPBE+D4": 1.82}, {"member": "In", "r²SCAN+rVV10": 1.6, "rev-vdW-DF2": 1.4, "RPBE+D4": 1.87}, {"member": "Sn", "note": "For Sn as an interstitial, or on a site beside an interstitial Cu atom, at the interface: in RPBE+D4, the program warns that its dispersion energy at its lowest form may not compare with other structures'.", "r²SCAN+rVV10": 1.6, "rev-vdW-DF2": 1.4, "RPBE+D4": 1.89}, {"member": "Ta", "note": "For Ta as an interstitial, or on a site beside an interstitial Cu atom, at the interface: in RPBE+D4, the program warns that its dispersion energy at its lowest form may not compare with other structures'.", "r²SCAN+rVV10": 1.49, "rev-vdW-DF2": 1.31, "RPBE+D4": 1.77}, {"member": "Bi", "note": "For Bi in place of Cu, with one Cu vacancy, at the interface: in RPBE+D4, the program warns that its dispersion energy at its highest point along [-101] may not compare with other structures'. For Bi as an interstitial, or on a site beside an interstitial Cu atom, at the interface: in RPBE+D4, the program warns that its dispersion energy at its lowest form may not compare with other structures'.", "r²SCAN+rVV10": 1.46, "rev-vdW-DF2": 1.29, "RPBE+D4": 1.77}], "agreement": {"margin": 0.05, "all methods": {"on_each_member's_sign": {"agree": 25, "disagree": 0}, "on_each_pair's_order": {"agree": 266, "disagree": 0, "too_close_to_tell": 27}}, "rev-vdW-DF2 against r²SCAN+rVV10": {"on_each_member's_sign": {"agree": 24, "disagree": 0}, "on_each_pair's_order": {"agree": 251, "disagree": 0, "too_close_to_tell": 25}, "mean_difference": -0.116, "mean_absolute_difference_as_percent_of_the_mean_size": 10.3, "mean_absolute_difference_in_changes_between_members_as_percent_of_their_mean_size": 17.2}, "RPBE+D4 against r²SCAN+rVV10": {"on_each_member's_sign": {"agree": 18, "disagree": 0}, "on_each_pair's_order": {"agree": 139, "disagree": 0, "too_close_to_tell": 14}, "mean_difference": 0.189, "mean_absolute_difference_as_percent_of_the_mean_size": 18.7, "mean_absolute_difference_in_changes_between_members_as_percent_of_their_mean_size": 22.3}}}, {"quantity": "segregation energy of the lowest state, in eV (negative where it's bound)", "methods_and_checks": ["r²SCAN+rVV10 forms and saddles in the DFT code, from a learned potential's search, with the other methods as single points on those structures, scaled to their own lattices. They're at 0 K, with one defect in a small periodic cell. Each activation energy counts from the lowest state in its own cell, so an interface that binds the mover can have a higher one than the crystal and still carry more. H, B, C, N and O were made to travel only as interstitials. Guests weren't tried inside the liner or cap. This sort missed its lab check, of activation energies along wires' interfaces. Differences between liners or caps were off by 0.39 eV, or 128% of their measured size. Real liners and caps are often amorphous, and ours are crystals."], "members": [{"member": "H", "r²SCAN+rVV10": -0.68, "rev-vdW-DF2": -0.61, "RPBE+D4": -0.57}, {"member": "C", "note": "For C as an interstitial, at the interface: in RPBE+D4, the program warns that its dispersion energy at its highest point along [-101] may not compare with other structures'.", "r²SCAN+rVV10": -0.25, "rev-vdW-DF2": -0.19, "RPBE+D4": -0.3}, {"member": "N", "r²SCAN+rVV10": -0.53, "rev-vdW-DF2": -0.48, "RPBE+D4": -0.61}, {"member": "O", "r²SCAN+rVV10": -1.73, "rev-vdW-DF2": -1.59, "RPBE+D4": -1.93}, {"member": "F", "r²SCAN+rVV10": -2.08, "rev-vdW-DF2": -1.83, "RPBE+D4": -2.05}, {"member": "Mg", "note": "For Mg on a site, at the interface: in RPBE+D4, the program warns that its dispersion energy at its lowest form may not compare with other structures'. For Mg as an interstitial, or on a site beside an interstitial Cu atom, at the interface: in RPBE+D4, the point that the search took for its top along [-101] lies under its lowest form or another point of that route, so no barrier is given, nor any value that this route might decide. For Mg as an interstitial, or on a site beside an interstitial Cu atom, at the interface: in RPBE+D4, the program warns that its dispersion energy at its highest point along [-101] may not compare with other structures'.", "r²SCAN+rVV10": -0.54, "rev-vdW-DF2": -0.47, "RPBE+D4": -1.08}, {"member": "Al", "note": "For Al in place of Cu, with one Cu vacancy, at the interface: in RPBE+D4, the point that the search took for its top along [-101] lies under its lowest form or another point of that route, so no barrier is given, nor any value that this route might decide.", "r²SCAN+rVV10": -0.08, "rev-vdW-DF2": -0.08, "RPBE+D4": -0.07}, {"member": "Si", "r²SCAN+rVV10": -0.39, "rev-vdW-DF2": -0.33, "RPBE+D4": -0.29}, {"member": "P", "r²SCAN+rVV10": -1.0, "rev-vdW-DF2": -0.81, "RPBE+D4": -0.87}, {"member": "S", "r²SCAN+rVV10": -1.52, "rev-vdW-DF2": -1.26, "RPBE+D4": -1.45}, {"member": "Cl", "r²SCAN+rVV10": -2.37, "rev-vdW-DF2": -2.07, "RPBE+D4": -2.35}, {"member": "Ti", "note": "For Ti on a site, at the interface: in RPBE+D4, the program warns that its dispersion energy at its lowest form may not compare with other structures'. For Ti as an interstitial, or on a site beside an interstitial Cu atom, at the interface: in RPBE+D4, the program warns that its dispersion energy at its highest point along [-101] may not compare with other structures'. In rev-vdW-DF2, no value that counts from the lowest state at the interface is given. Another form or spin state lies over 0.05 eV below r²SCAN+rVV10's lowest there, in that method.", "r²SCAN+rVV10": -0.09, "RPBE+D4": -0.2}, {"member": "Mn", "note": "For Mn as an interstitial, or on a site beside an interstitial Cu atom, at the interface: in RPBE+D4, the program warns that its dispersion energy at its lowest form may not compare with other structures'. For Mn as an interstitial, or on a site beside an interstitial Cu atom, at the interface: in RPBE+D4, the point that the search took for its top along [-101] lies under its lowest form or another point of that route, so no barrier is given, nor any value that this route might decide. For Mn as an interstitial, or on a site beside an interstitial Cu atom, at the interface: in RPBE+D4, the program warns that its dispersion energy at its highest point along [-101] may not compare with other structures'.", "r²SCAN+rVV10": -0.08, "rev-vdW-DF2": 0.01, "RPBE+D4": -0.12}, {"member": "Co", "note": "For Co as an interstitial, or on a site beside an interstitial Cu atom, at the interface: in RPBE+D4, the program warns that its dispersion energy at its highest point along [-101] may not compare with other structures'.", "r²SCAN+rVV10": 0.01, "rev-vdW-DF2": 0.05, "RPBE+D4": 0.04}, {"member": "Ni", "note": "For Ni as an interstitial, or on a site beside an interstitial Cu atom, at the interface: in RPBE+D4, the point that the search took for its top along [-101] lies under its lowest form or another point of that route, so no barrier is given, nor any value that this route might decide. For Ni as an interstitial, or on a site beside an interstitial Cu atom, at the interface: in RPBE+D4, the program warns that its dispersion energy at its highest point along [-101] may not compare with other structures'. For Ni in place of Cu, with one Cu vacancy, in the perfect crystal: in RPBE+D4, the program warns that its dispersion energy at its highest point in any direction may not compare with other structures'.", "r²SCAN+rVV10": 0.02, "rev-vdW-DF2": 0.01, "RPBE+D4": 0.05}, {"member": "Zn", "note": "For Zn as an interstitial, or on a site beside an interstitial Cu atom, at the interface: in RPBE+D4, the program warns that its dispersion energy at its lowest form may not compare with other structures'. For Zn as an interstitial, or on a site beside an interstitial Cu atom, at the interface: in RPBE+D4, the point that the search took for its top along [-101] lies under its lowest form or another point of that route, so no barrier is given, nor any value that this route might decide. For Zn as an interstitial, or on a site beside an interstitial Cu atom, at the interface: in RPBE+D4, the program warns that its dispersion energy at its highest point along [-101] may not compare with other structures'.", "r²SCAN+rVV10": -0.19, "rev-vdW-DF2": -0.19, "RPBE+D4": -0.29}, {"member": "Zr", "note": "For Zr on a site, at the interface: in RPBE+D4, the program warns that its dispersion energy at its lowest form may not compare with other structures'. For Zr in place of Cu, with one Cu vacancy, at the interface: in RPBE+D4, the program warns that its dispersion energy at its lowest form may not compare with other structures'. For Zr in place of Cu, with one Cu vacancy, at the interface: in RPBE+D4, the point that the search took for its top along [-101] lies under its lowest form or another point of that route, so no barrier is given, nor any value that this route might decide. For Zr in place of Cu, with one Cu vacancy, at the interface: in RPBE+D4, the program warns that its dispersion energy at its highest point along [-101] may not compare with other structures'. For Zr as an interstitial, or on a site beside an interstitial Cu atom, at the interface: in RPBE+D4, the program warns that its dispersion energy at its lowest form may not compare with other structures'.", "r²SCAN+rVV10": -1.11, "rev-vdW-DF2": -0.82, "RPBE+D4": -1.1}, {"member": "Ru", "note": "For Ru as an interstitial, or on a site beside an interstitial Cu atom, at the interface: in RPBE+D4, the program warns that its dispersion energy at its lowest form may not compare with other structures'.", "r²SCAN+rVV10": 0.15, "rev-vdW-DF2": 0.14, "RPBE+D4": 0.12}, {"member": "Pd", "note": "For Pd as an interstitial, or on a site beside an interstitial Cu atom, at the interface: in RPBE+D4, the program warns that its dispersion energy at its lowest form may not compare with other structures'. For Pd as an interstitial, or on a site beside an interstitial Cu atom, at the interface: in RPBE+D4, the program warns that its dispersion energy at its highest point along [-101] may not compare with other structures'.", "r²SCAN+rVV10": -0.23, "rev-vdW-DF2": -0.14, "RPBE+D4": -0.37}, {"member": "Ag", "note": "For Ag as an interstitial, or on a site beside an interstitial Cu atom, at the interface: in RPBE+D4, the program warns that its dispersion energy at its lowest form may not compare with other structures'.", "r²SCAN+rVV10": -0.55, "rev-vdW-DF2": -0.46, "RPBE+D4": -0.64}, {"member": "In", "r²SCAN+rVV10": -0.96, "rev-vdW-DF2": -0.89, "RPBE+D4": -1.12}, {"member": "Sn", "note": "For Sn as an interstitial, or on a site beside an interstitial Cu atom, at the interface: in RPBE+D4, the program warns that its dispersion energy at its lowest form may not compare with other structures'.", "r²SCAN+rVV10": -1.19, "rev-vdW-DF2": -1.08, "RPBE+D4": -1.23}, {"member": "Ta", "note": "For Ta as an interstitial, or on a site beside an interstitial Cu atom, at the interface: in RPBE+D4, the program warns that its dispersion energy at its lowest form may not compare with other structures'.", "r²SCAN+rVV10": 0.0, "rev-vdW-DF2": -0.01, "RPBE+D4": -0.16}, {"member": "Bi", "note": "For Bi in place of Cu, with one Cu vacancy, at the interface: in RPBE+D4, the program warns that its dispersion energy at its highest point along [-101] may not compare with other structures'. For Bi as an interstitial, or on a site beside an interstitial Cu atom, at the interface: in RPBE+D4, the program warns that its dispersion energy at its lowest form may not compare with other structures'.", "r²SCAN+rVV10": -2.2, "rev-vdW-DF2": -1.94, "RPBE+D4": -2.17}], "agreement": {"margin": 0.05, "all methods": {"on_each_member's_sign": {"agree": 20, "disagree": 0, "too_close_to_tell": 4}, "on_each_pair's_order": {"agree": 247, "disagree": 6, "too_close_to_tell": 23}}, "RPBE+D4 against r²SCAN+rVV10": {"on_each_member's_sign": {"agree": 21, "disagree": 0, "too_close_to_tell": 3}, "on_each_pair's_order": {"agree": 250, "disagree": 5, "too_close_to_tell": 21}, "mean_difference": -0.0487, "mean_absolute_difference_as_percent_of_the_mean_size": 12.9, "mean_absolute_difference_in_changes_between_members_as_percent_of_their_mean_size": 16.4}, "rev-vdW-DF2 against r²SCAN+rVV10": {"on_each_member's_sign": {"agree": 19, "disagree": 0, "too_close_to_tell": 4}, "on_each_pair's_order": {"agree": 237, "disagree": 1, "too_close_to_tell": 15}, "mean_difference": 0.107, "mean_absolute_difference_as_percent_of_the_mean_size": 14.1, "mean_absolute_difference_in_changes_between_members_as_percent_of_their_mean_size": 13.1}}}, {"quantity": "activation energy in the easiest direction less the perfect crystal's, in eV", "methods_and_checks": ["r²SCAN+rVV10 forms and saddles in the DFT code, from a learned potential's search, with the other methods as single points on those structures, scaled to their own lattices. They're at 0 K, with one defect in a small periodic cell. Each activation energy counts from the lowest state in its own cell, so an interface that binds the mover can have a higher one than the crystal and still carry more. H, B, C, N and O were made to travel only as interstitials. Guests weren't tried inside the liner or cap. This sort missed its lab check, of activation energies along wires' interfaces. Differences between liners or caps were off by 0.39 eV, or 128% of their measured size. Real liners and caps are often amorphous, and ours are crystals."], "members": [{"member": "H", "r²SCAN+rVV10": -0.2, "rev-vdW-DF2": -0.16, "RPBE+D4": -0.25}, {"member": "C", "note": "For C as an interstitial, at the interface: in RPBE+D4, the program warns that its dispersion energy at its highest point along [-101] may not compare with other structures'.", "r²SCAN+rVV10": -0.82, "rev-vdW-DF2": -0.67, "RPBE+D4": -0.9}, {"member": "N", "r²SCAN+rVV10": -0.94, "rev-vdW-DF2": -0.73, "RPBE+D4": -0.85}, {"member": "O", "r²SCAN+rVV10": -0.24, "rev-vdW-DF2": -0.12, "RPBE+D4": -0.21}, {"member": "F", "r²SCAN+rVV10": -0.93, "rev-vdW-DF2": -0.88, "RPBE+D4": -1.31}, {"member": "Mg", "note": "For Mg on a site, at the interface: in RPBE+D4, the program warns that its dispersion energy at its lowest form may not compare with other structures'. For Mg as an interstitial, or on a site beside an interstitial Cu atom, at the interface: in RPBE+D4, the point that the search took for its top along [-101] lies under its lowest form or another point of that route, so no barrier is given, nor any value that this route might decide. For Mg as an interstitial, or on a site beside an interstitial Cu atom, at the interface: in RPBE+D4, the program warns that its dispersion energy at its highest point along [-101] may not compare with other structures'.", "r²SCAN+rVV10": -0.93, "rev-vdW-DF2": -0.72}, {"member": "Al", "note": "For Al in place of Cu, with one Cu vacancy, at the interface: in RPBE+D4, the point that the search took for its top along [-101] lies under its lowest form or another point of that route, so no barrier is given, nor any value that this route might decide.", "r²SCAN+rVV10": -0.3, "rev-vdW-DF2": -0.32}, {"member": "Si", "r²SCAN+rVV10": -0.16, "rev-vdW-DF2": -0.15, "RPBE+D4": -0.4}, {"member": "P", "r²SCAN+rVV10": -0.14, "rev-vdW-DF2": -0.18, "RPBE+D4": -0.36}, {"member": "S", "r²SCAN+rVV10": -0.61, "rev-vdW-DF2": -0.66, "RPBE+D4": -0.82}, {"member": "Cl", "r²SCAN+rVV10": -0.93, "rev-vdW-DF2": -0.81, "RPBE+D4": -1.31}, {"member": "Ti", "note": "For Ti on a site, at the interface: in RPBE+D4, the program warns that its dispersion energy at its lowest form may not compare with other structures'. For Ti as an interstitial, or on a site beside an interstitial Cu atom, at the interface: in RPBE+D4, the program warns that its dispersion energy at its highest point along [-101] may not compare with other structures'. In rev-vdW-DF2, no value that counts from the lowest state at the interface is given. Another form or spin state lies over 0.05 eV below r²SCAN+rVV10's lowest there, in that method.", "r²SCAN+rVV10": -0.67, "RPBE+D4": -0.86}, {"member": "Mn", "note": "For Mn as an interstitial, or on a site beside an interstitial Cu atom, at the interface: in RPBE+D4, the program warns that its dispersion energy at its lowest form may not compare with other structures'. For Mn as an interstitial, or on a site beside an interstitial Cu atom, at the interface: in RPBE+D4, the point that the search took for its top along [-101] lies under its lowest form or another point of that route, so no barrier is given, nor any value that this route might decide. For Mn as an interstitial, or on a site beside an interstitial Cu atom, at the interface: in RPBE+D4, the program warns that its dispersion energy at its highest point along [-101] may not compare with other structures'.", "r²SCAN+rVV10": -0.79, "rev-vdW-DF2": -0.62}, {"member": "Co", "note": "For Co as an interstitial, or on a site beside an interstitial Cu atom, at the interface: in RPBE+D4, the program warns that its dispersion energy at its highest point along [-101] may not compare with other structures'.", "r²SCAN+rVV10": -0.94, "rev-vdW-DF2": -0.94, "RPBE+D4": -1.3}, {"member": "Ni", "note": "For Ni as an interstitial, or on a site beside an interstitial Cu atom, at the interface: in RPBE+D4, the point that the search took for its top along [-101] lies under its lowest form or another point of that route, so no barrier is given, nor any value that this route might decide. For Ni as an interstitial, or on a site beside an interstitial Cu atom, at the interface: in RPBE+D4, the program warns that its dispersion energy at its highest point along [-101] may not compare with other structures'. For Ni in place of Cu, with one Cu vacancy, in the perfect crystal: in RPBE+D4, the program warns that its dispersion energy at its highest point in any direction may not compare with other structures'.", "r²SCAN+rVV10": -1.26, "rev-vdW-DF2": -1.09}, {"member": "Cu's own atoms", "note": "For the Cu interstitial, at the interface: in RPBE+D4, the program warns that its dispersion energy at its lowest form may not compare with other structures'. For the Cu interstitial, at the interface: in RPBE+D4, the program warns that its dispersion energy at its highest point along [-101] may not compare with other structures'.", "r²SCAN+rVV10": -1.06, "rev-vdW-DF2": -0.91, "RPBE+D4": -1.11}, {"member": "Zn", "note": "For Zn as an interstitial, or on a site beside an interstitial Cu atom, at the interface: in RPBE+D4, the program warns that its dispersion energy at its lowest form may not compare with other structures'. For Zn as an interstitial, or on a site beside an interstitial Cu atom, at the interface: in RPBE+D4, the point that the search took for its top along [-101] lies under its lowest form or another point of that route, so no barrier is given, nor any value that this route might decide. For Zn as an interstitial, or on a site beside an interstitial Cu atom, at the interface: in RPBE+D4, the program warns that its dispersion energy at its highest point along [-101] may not compare with other structures'.", "r²SCAN+rVV10": -0.66, "rev-vdW-DF2": -0.54}, {"member": "Zr", "note": "For Zr on a site, at the interface: in RPBE+D4, the program warns that its dispersion energy at its lowest form may not compare with other structures'. For Zr in place of Cu, with one Cu vacancy, at the interface: in RPBE+D4, the program warns that its dispersion energy at its lowest form may not compare with other structures'. For Zr in place of Cu, with one Cu vacancy, at the interface: in RPBE+D4, the point that the search took for its top along [-101] lies under its lowest form or another point of that route, so no barrier is given, nor any value that this route might decide. For Zr in place of Cu, with one Cu vacancy, at the interface: in RPBE+D4, the program warns that its dispersion energy at its highest point along [-101] may not compare with other structures'. For Zr as an interstitial, or on a site beside an interstitial Cu atom, at the interface: in RPBE+D4, the program warns that its dispersion energy at its lowest form may not compare with other structures'.", "r²SCAN+rVV10": 0.13, "rev-vdW-DF2": 0.2}, {"member": "Ru", "note": "For Ru as an interstitial, or on a site beside an interstitial Cu atom, at the interface: in RPBE+D4, the program warns that its dispersion energy at its lowest form may not compare with other structures'.", "r²SCAN+rVV10": -0.54, "rev-vdW-DF2": -0.47, "RPBE+D4": -0.61}, {"member": "Pd", "note": "For Pd as an interstitial, or on a site beside an interstitial Cu atom, at the interface: in RPBE+D4, the program warns that its dispersion energy at its lowest form may not compare with other structures'. For Pd as an interstitial, or on a site beside an interstitial Cu atom, at the interface: in RPBE+D4, the program warns that its dispersion energy at its highest point along [-101] may not compare with other structures'.", "r²SCAN+rVV10": -0.41, "rev-vdW-DF2": -0.39}, {"member": "Ag", "note": "For Ag as an interstitial, or on a site beside an interstitial Cu atom, at the interface: in RPBE+D4, the program warns that its dispersion energy at its lowest form may not compare with other structures'.", "r²SCAN+rVV10": -0.38, "rev-vdW-DF2": -0.34, "RPBE+D4": -0.53}, {"member": "In", "r²SCAN+rVV10": -0.21, "rev-vdW-DF2": -0.19, "RPBE+D4": -0.36}, {"member": "Sn", "note": "For Sn as an interstitial, or on a site beside an interstitial Cu atom, at the interface: in RPBE+D4, the program warns that its dispersion energy at its lowest form may not compare with other structures'.", "r²SCAN+rVV10": -0.19, "rev-vdW-DF2": -0.17, "RPBE+D4": -0.33}, {"member": "Ta", "note": "For Ta as an interstitial, or on a site beside an interstitial Cu atom, at the interface: in RPBE+D4, the program warns that its dispersion energy at its lowest form may not compare with other structures'.", "r²SCAN+rVV10": -0.48, "rev-vdW-DF2": -0.53, "RPBE+D4": -0.54}, {"member": "Bi", "note": "For Bi in place of Cu, with one Cu vacancy, at the interface: in RPBE+D4, the program warns that its dispersion energy at its highest point along [-101] may not compare with other structures'. For Bi as an interstitial, or on a site beside an interstitial Cu atom, at the interface: in RPBE+D4, the program warns that its dispersion energy at its lowest form may not compare with other structures'.", "r²SCAN+rVV10": -0.11, "rev-vdW-DF2": -0.08, "RPBE+D4": -0.23}], "agreement": {"margin": 0.05, "all methods": {"on_each_member's_sign": {"agree": 25, "disagree": 0}, "on_each_pair's_order": {"agree": 246, "disagree": 7, "too_close_to_tell": 40}}, "rev-vdW-DF2 against r²SCAN+rVV10": {"on_each_member's_sign": {"agree": 24, "disagree": 0}, "on_each_pair's_order": {"agree": 237, "disagree": 2, "too_close_to_tell": 37}, "mean_difference": 0.0679, "mean_absolute_difference_as_percent_of_the_mean_size": 14.6, "mean_absolute_difference_in_changes_between_members_as_percent_of_their_mean_size": 21.5}, "RPBE+D4 against r²SCAN+rVV10": {"on_each_member's_sign": {"agree": 18, "disagree": 0}, "on_each_pair's_order": {"agree": 119, "disagree": 6, "too_close_to_tell": 28}, "mean_difference": -0.152, "mean_absolute_difference_as_percent_of_the_mean_size": 31.1, "mean_absolute_difference_in_changes_between_members_as_percent_of_their_mean_size": 38.8}}}, {"quantity": "activation energy of that mover's dilute flux in the easiest direction less the perfect crystal's, in eV (with the segregation energy counted)", "methods_and_checks": ["r²SCAN+rVV10 forms and saddles in the DFT code, from a learned potential's search, with the other methods as single points on those structures, scaled to their own lattices. They're at 0 K, with one defect in a small periodic cell. Each activation energy counts from the lowest state in its own cell, so an interface that binds the mover can have a higher one than the crystal and still carry more. H, B, C, N and O were made to travel only as interstitials. Guests weren't tried inside the liner or cap. This sort missed its lab check, of activation energies along wires' interfaces. Differences between liners or caps were off by 0.39 eV, or 128% of their measured size. Real liners and caps are often amorphous, and ours are crystals."], "members": [{"member": "H", "r²SCAN+rVV10": -0.87, "rev-vdW-DF2": -0.77, "RPBE+D4": -0.83}, {"member": "C", "note": "For C as an interstitial, at the interface: in RPBE+D4, the program warns that its dispersion energy at its highest point along [-101] may not compare with other structures'.", "r²SCAN+rVV10": -1.07, "rev-vdW-DF2": -0.86, "RPBE+D4": -1.21}, {"member": "N", "r²SCAN+rVV10": -1.48, "rev-vdW-DF2": -1.21, "RPBE+D4": -1.46}, {"member": "O", "r²SCAN+rVV10": -1.97, "rev-vdW-DF2": -1.71, "RPBE+D4": -2.15}, {"member": "F", "r²SCAN+rVV10": -3.01, "rev-vdW-DF2": -2.71, "RPBE+D4": -3.36}, {"member": "Mg", "note": "For Mg on a site, at the interface: in RPBE+D4, the program warns that its dispersion energy at its lowest form may not compare with other structures'. For Mg as an interstitial, or on a site beside an interstitial Cu atom, at the interface: in RPBE+D4, the point that the search took for its top along [-101] lies under its lowest form or another point of that route, so no barrier is given, nor any value that this route might decide. For Mg as an interstitial, or on a site beside an interstitial Cu atom, at the interface: in RPBE+D4, the program warns that its dispersion energy at its highest point along [-101] may not compare with other structures'.", "r²SCAN+rVV10": -1.46, "rev-vdW-DF2": -1.19}, {"member": "Al", "note": "For Al in place of Cu, with one Cu vacancy, at the interface: in RPBE+D4, the point that the search took for its top along [-101] lies under its lowest form or another point of that route, so no barrier is given, nor any value that this route might decide.", "r²SCAN+rVV10": -0.39, "rev-vdW-DF2": -0.4}, {"member": "Si", "r²SCAN+rVV10": -0.56, "rev-vdW-DF2": -0.48, "RPBE+D4": -0.69}, {"member": "P", "r²SCAN+rVV10": -1.14, "rev-vdW-DF2": -1.0, "RPBE+D4": -1.24}, {"member": "S", "r²SCAN+rVV10": -2.12, "rev-vdW-DF2": -1.92, "RPBE+D4": -2.27}, {"member": "Cl", "r²SCAN+rVV10": -3.29, "rev-vdW-DF2": -2.88, "RPBE+D4": -3.66}, {"member": "Ti", "note": "For Ti on a site, at the interface: in RPBE+D4, the program warns that its dispersion energy at its lowest form may not compare with other structures'. For Ti as an interstitial, or on a site beside an interstitial Cu atom, at the interface: in RPBE+D4, the program warns that its dispersion energy at its highest point along [-101] may not compare with other structures'. In rev-vdW-DF2, no value that counts from the lowest state at the interface is given. Another form or spin state lies over 0.05 eV below r²SCAN+rVV10's lowest there, in that method.", "r²SCAN+rVV10": -0.77, "RPBE+D4": -1.05}, {"member": "Mn", "note": "For Mn as an interstitial, or on a site beside an interstitial Cu atom, at the interface: in RPBE+D4, the program warns that its dispersion energy at its lowest form may not compare with other structures'. For Mn as an interstitial, or on a site beside an interstitial Cu atom, at the interface: in RPBE+D4, the point that the search took for its top along [-101] lies under its lowest form or another point of that route, so no barrier is given, nor any value that this route might decide. For Mn as an interstitial, or on a site beside an interstitial Cu atom, at the interface: in RPBE+D4, the program warns that its dispersion energy at its highest point along [-101] may not compare with other structures'.", "r²SCAN+rVV10": -0.86, "rev-vdW-DF2": -0.61}, {"member": "Co", "note": "For Co as an interstitial, or on a site beside an interstitial Cu atom, at the interface: in RPBE+D4, the program warns that its dispersion energy at its highest point along [-101] may not compare with other structures'.", "r²SCAN+rVV10": -0.93, "rev-vdW-DF2": -0.89, "RPBE+D4": -1.26}, {"member": "Ni", "note": "For Ni as an interstitial, or on a site beside an interstitial Cu atom, at the interface: in RPBE+D4, the point that the search took for its top along [-101] lies under its lowest form or another point of that route, so no barrier is given, nor any value that this route might decide. For Ni as an interstitial, or on a site beside an interstitial Cu atom, at the interface: in RPBE+D4, the program warns that its dispersion energy at its highest point along [-101] may not compare with other structures'. For Ni in place of Cu, with one Cu vacancy, in the perfect crystal: in RPBE+D4, the program warns that its dispersion energy at its highest point in any direction may not compare with other structures'.", "r²SCAN+rVV10": -1.24, "rev-vdW-DF2": -1.07}, {"member": "Zn", "note": "For Zn as an interstitial, or on a site beside an interstitial Cu atom, at the interface: in RPBE+D4, the program warns that its dispersion energy at its lowest form may not compare with other structures'. For Zn as an interstitial, or on a site beside an interstitial Cu atom, at the interface: in RPBE+D4, the point that the search took for its top along [-101] lies under its lowest form or another point of that route, so no barrier is given, nor any value that this route might decide. For Zn as an interstitial, or on a site beside an interstitial Cu atom, at the interface: in RPBE+D4, the program warns that its dispersion energy at its highest point along [-101] may not compare with other structures'.", "r²SCAN+rVV10": -0.85, "rev-vdW-DF2": -0.73}, {"member": "Zr", "note": "For Zr on a site, at the interface: in RPBE+D4, the program warns that its dispersion energy at its lowest form may not compare with other structures'. For Zr in place of Cu, with one Cu vacancy, at the interface: in RPBE+D4, the program warns that its dispersion energy at its lowest form may not compare with other structures'. For Zr in place of Cu, with one Cu vacancy, at the interface: in RPBE+D4, the point that the search took for its top along [-101] lies under its lowest form or another point of that route, so no barrier is given, nor any value that this route might decide. For Zr in place of Cu, with one Cu vacancy, at the interface: in RPBE+D4, the program warns that its dispersion energy at its highest point along [-101] may not compare with other structures'. For Zr as an interstitial, or on a site beside an interstitial Cu atom, at the interface: in RPBE+D4, the program warns that its dispersion energy at its lowest form may not compare with other structures'.", "r²SCAN+rVV10": -0.97, "rev-vdW-DF2": -0.62}, {"member": "Ru", "note": "For Ru as an interstitial, or on a site beside an interstitial Cu atom, at the interface: in RPBE+D4, the program warns that its dispersion energy at its lowest form may not compare with other structures'.", "r²SCAN+rVV10": -0.39, "rev-vdW-DF2": -0.33, "RPBE+D4": -0.49}, {"member": "Pd", "note": "For Pd as an interstitial, or on a site beside an interstitial Cu atom, at the interface: in RPBE+D4, the program warns that its dispersion energy at its lowest form may not compare with other structures'. For Pd as an interstitial, or on a site beside an interstitial Cu atom, at the interface: in RPBE+D4, the program warns that its dispersion energy at its highest point along [-101] may not compare with other structures'.", "r²SCAN+rVV10": -0.64, "rev-vdW-DF2": -0.53}, {"member": "Ag", "note": "For Ag as an interstitial, or on a site beside an interstitial Cu atom, at the interface: in RPBE+D4, the program warns that its dispersion energy at its lowest form may not compare with other structures'.", "r²SCAN+rVV10": -0.94, "rev-vdW-DF2": -0.81, "RPBE+D4": -1.18}, {"member": "In", "r²SCAN+rVV10": -1.17, "rev-vdW-DF2": -1.08, "RPBE+D4": -1.48}, {"member": "Sn", "note": "For Sn as an interstitial, or on a site beside an interstitial Cu atom, at the interface: in RPBE+D4, the program warns that its dispersion energy at its lowest form may not compare with other structures'.", "r²SCAN+rVV10": -1.38, "rev-vdW-DF2": -1.25, "RPBE+D4": -1.56}, {"member": "Ta", "note": "For Ta as an interstitial, or on a site beside an interstitial Cu atom, at the interface: in RPBE+D4, the program warns that its dispersion energy at its lowest form may not compare with other structures'.", "r²SCAN+rVV10": -0.48, "rev-vdW-DF2": -0.54, "RPBE+D4": -0.7}, {"member": "Bi", "note": "For Bi in place of Cu, with one Cu vacancy, at the interface: in RPBE+D4, the program warns that its dispersion energy at its highest point along [-101] may not compare with other structures'. For Bi as an interstitial, or on a site beside an interstitial Cu atom, at the interface: in RPBE+D4, the program warns that its dispersion energy at its lowest form may not compare with other structures'.", "r²SCAN+rVV10": -2.31, "rev-vdW-DF2": -2.02, "RPBE+D4": -2.4}], "agreement": {"margin": 0.05, "all methods": {"on_each_member's_sign": {"agree": 24, "disagree": 0}, "on_each_pair's_order": {"agree": 244, "disagree": 6, "too_close_to_tell": 19}}, "rev-vdW-DF2 against r²SCAN+rVV10": {"on_each_member's_sign": {"agree": 23, "disagree": 0}, "on_each_pair's_order": {"agree": 232, "disagree": 4, "too_close_to_tell": 17}, "mean_difference": 0.17, "mean_absolute_difference_as_percent_of_the_mean_size": 13.7, "mean_absolute_difference_in_changes_between_members_as_percent_of_their_mean_size": 16.1}, "RPBE+D4 against r²SCAN+rVV10": {"on_each_member's_sign": {"agree": 17, "disagree": 0}, "on_each_pair's_order": {"agree": 126, "disagree": 2, "too_close_to_tell": 8}, "mean_difference": -0.183, "mean_absolute_difference_as_percent_of_the_mean_size": 13.5, "mean_absolute_difference_in_changes_between_members_as_percent_of_their_mean_size": 14.7}}}]}